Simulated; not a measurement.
{"formula": "Ta2Co12P7", "space_group": "P-6", "property": "plasma frequency and Fermi velocity", "method": {"name": "r²SCAN", "program": "The DFT code and BoltzTraP2 26.3.1", "known_error": "In our tests on 28 metals, its plasma frequencies missed the measured ones by 13% in the median and were mostly too high, most of all in the magnets Fe and FeSn, at 1.7 and 2.6 times the measured."}, "notes": ["BoltzTraP2 interpolated the bands from 741 irreducible k-points. The sums over the Fermi surface are at 300 K, without spin–orbit coupling. The plasma frequency is Drude's, unscreened. All electrons are taken to have one mean free path λ, which isn't calculated. Correlations that make electrons heavier are left out.", "These are the figures of the magnetic order that is given, and can change much with that order.", "The remaining notes are on the crystal's structure and ground state.", "r²SCAN can give a metal moments that are too large, or that the real one lacks, and can choose the wrong order."], "structure": {"cell": {"a": 8.802, "c": 3.486}, "sites": [["Ta", "1a", 0, 0, 0], ["Ta", "1d", "1/3", "2/3", 0.5], ["Co", "3j", 0.1041, 0.4, 0], ["Co", "3j", 0.3892, 0.2125, 0], ["Co", "3k", 0.0535, 0.7739, 0.5], ["Co", "3k", 0.5347, 0.1005, 0.5], ["P", "1e", "2/3", "1/3", 0], ["P", "3j", 0.0804, 0.6287, 0], ["P", "3k", 0.2556, 0.0434, 0.5]], "relaxed_in": "r²SCAN", "starting_structure": "a guess, made by putting other elements into another crystal's structure, and relaxing or resizing it with learned potentials"}, "values": {"plasma_frequency_eV": 1.05, "rms_fermi_velocity_1e5_m_per_s": 1.1, "resistivity_times_mean_free_path_1e-16_ohm_m2": 59.1, "lowest_plasma_frequency_eV": 1.02, "highest_plasma_frequency_eV": 1.11, "resistivity_times_mean_free_path_along_best_axis_1e-16_ohm_m2": 45.3, "resistivity_times_mean_free_path_along_worst_axis_1e-16_ohm_m2": 69.7, "spin_polarisation_of_current_percent": 77}, "ground_state": {"method": "r²SCAN", "program": "dft", "energy_above_hull_meV_per_atom": 0, "magnetic_order": "ferromagnetic"}, "notes_on_the_results": {"notes": ["The plasma frequency is 1.02 eV in the ab plane and 1.11 along c, with a root mean square of 1.05.", "The resistivity times λ is 69.7 × 10⁻¹⁶ Ω m² in the ab plane and 45.3 along c, with a harmonic mean of 59.1.", "The mean plasma frequency is 0.99 eV for the majority spin and 0.35 eV for the minority spin, which add in squares. In these sums the two spins have 0.29 and 0.09 states per eV and atom, with root-mean-square velocities of 1.19 and 0.75 × 10⁵ m/s. With one relaxation time, the current's spin polarisation is 77%, in favour of the majority spin."]}, "run_times": {"this_property": ["r²SCAN single point with band energies, 9 runs (21 atoms, 504 k-points, spin-polarised): from 45 s (bands at 120 k-points) to 2.8 min (bands at 320 k-points) on 16 vCPUs (AMD EPYC), summing to 16 min.", "BoltzTraP2, band interpolation and Boltzmann transport, 4 runs (21 atoms, 14 bands): from 5 s (42 irreducible k-points) to 10 s (741 irreducible k-points) on 4 vCPUs (AMD EPYC), summing to 26 s.", "Together these used 4.4 vCPU-hours."]}}